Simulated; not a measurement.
{"what": "One Ar atom of 25 eV hits α-quartz SiO₂(0001) with 9.7 geminal silanols per nm², after adding 2.8 HF per nm², along the normal, as an ion from a plasma would", "aimed_at": "point 1 of an evenly scattered sequence", "series": "Other records change one of the energy, the projectile, the angle, the aim and the surface.", "method": "Born–Oppenheimer dynamics on r²SCAN forces from plane-wave PAW DFT in VASP, at a cutoff of 400 eV, with the PAW files Si_GW, O_GW_new, H_GW, F_GW_new and Ar_GW, the Γ point, Gaussian smearing of 0.08 eV and no dipole correction. Our script moved the atoms by velocity Verlet, with a varying time step. The slab was relaxed in r²SCAN, to forces of 0.03 eV/Å, and starts at rest, with no thermal or zero-point motion. The Ar arrives as a neutral atom with 25 eV far from the surface, and stands for an ion that has been neutralised on its way in. The atoms at the slab's back are on weak springs, with friction and a mass of at least 16 daltons, so that they take up the shock as a deep solid would. Atoms over 4.8 Å to the side of the first contact have a weaker friction, which takes up what would have spread sideways, unless the projectile has touched them or they're off their sites. Spin-polarised states are tried as atoms come loose. They're also tried every 70 steps while a bond is broken. If a trial's state is lower, and the atom or group that gains the moment is loose, that gets the difference back as motion, having been pulled back by too high a state. Otherwise the difference is lost. Whatever comes clear of the slab is taken out of the cell, and its energy is corrected for the rest of its way by calculating it and the slab apart. The run ends 60 fs after the last atom had 1 eV or was on its way out, or at a limit of time or steps. It goes on for up to 510 fs after the hardest collision while a halogen, or a projectile heavier than He, is driven in and most of the energy is potential, since it may then rebound. If a bond has changed, an atom other than H is over 2 Å from its place, or the slab has gained or lost an atom, it's then relaxed with its back held, which is a sudden quench.", "surface": "The slab was cut from the bulk crystal, with five planes of Si. Its lowest layers are held at the bulk's places, and their cut bonds are capped with OH. Its top was annealed with the learned potential PET-MAD-S 1.6, and r²SCAN+rVV10 then chose among several forms. The modified layer is the lowest of 6,396 structures that a search on learned potentials tried, of which r²SCAN+rVV10 in our DFT code relaxed and ranked the best. It needn't be the form that a plasma leaves. The cell is Si₃₅O₈₄F₄H₃₂, over 144 Å², and 11.8 Å thick. Here only 49 atoms count as its back, and the rest are free. Before the impact, as judged by distance, 4 of the cell's 4 F atoms are already bonded to the host (as 4 SiF), and these molecules or ions lie loose on it: 4 H₂O.", "known_errors": "This is one trajectory, and no yield or mean. The first collision changes smoothly with the aim and the energy, but what leaves and what damage stays can change wholly with a shift of a few tenths of an Å, as a real surface's vibrations would bring. The surface is undamaged, where one under a plasma is soon disordered. The electrons stay in their ground state, so an ion's neutralisation energy and any heating of the electrons are left out. Along the part of its path that lies no more than 1 Å outside the slab, Lindhard and Scharff's formula puts the projectile's loss to them at 1.4 eV (6% of its energy), which is only a rough guide for so slow an atom, and ignores the slab's gap, which should lessen it. The usual cells' sizes and frictions were tested with the learned potential NEP89 and a ZBL repulsion, on 780 impacts of Ar at 25 to 75 eV on 13 surfaces, against cells of about 800 to 1,500 atoms, which for the amorphous ones were wider but no deeper. The projectile's fate was the same in 97%, and the energy that it kept differed by a mean 0.4% of the impact's. Where either cell lost an atom off its top, both lost as many in about 70%. The counts of broken bonds differed by 28% of their mean. This sort of impact hasn't been checked against measurements.", "doubts": ["Some of these results are doubtful; see the notes after them."], "depths": "Depths count down from the host's top, which is the highest atom of its own elements in the slab at rest, outside any loose molecule, and are negative above that. Bonds are judged by distance.", "first_atoms_near_the_line_of_flight_in_r²SCAN": [{"atom": "H", "depth_Å": -2.4, "off_the_line_by_Å": 1.49, "bonded_to": "1 O", "its_shortest_bond_Å": 0.97, "Bader_charge_e": 0.68}, {"atom": "O", "depth_Å": -1.59, "off_the_line_by_Å": 1.65, "bonded_to": "2 H", "its_shortest_bond_Å": 0.97, "Bader_charge_e": -1.35}, {"atom": "H", "depth_Å": -1.04, "off_the_line_by_Å": 0.82, "bonded_to": "1 O", "its_shortest_bond_Å": 1.0, "Bader_charge_e": 0.7}, {"atom": "O", "depth_Å": 0.19, "off_the_line_by_Å": 0.47, "bonded_to": "1 Si and 1 H", "its_shortest_bond_Å": 1.02, "Bader_charge_e": -1.53}], "outcome_in_r²SCAN": "The Ar is reflected, and keeps 1.02 eV (4.1% of its energy). Knocked off the top: H₂O (loose before the impact) and H₂O (loose before the impact). Once relaxed, atoms of the slab that have moved by over 1 Å: 3 H (the deepest began 0.1 Å beneath the host's top), of which 1 took a like atom's place (1 with no change of bonds, as when a group turns). The furthest move is 1.61 Å. Bonds between its remaining atoms that are broken: none. New ones: none.", "the_trajectory_in_r²SCAN": {"fs": 387, "steps": 400, "the_projectile's_greatest_depth_Å": -0.36, "its_closest_approaches_Å": {"F": 3.16, "H": 1.76, "O": 1.71, "Si": 2.85}, "what_came_clear": [{"what": "H₂O (loose before the impact)", "through": "the top", "clear_after_fs": 213, "from_depths_Å": [-1.6, -1.0, -2.4], "kinetic_energy_far_away_eV": 0.33, "degrees_from_the_normal": 58, "cost_of_the_rest_of_its_way_when_taken_out_eV": 0.14, "kinetic_energy_of_spinning_and_vibrating_then_eV": 0.07}, {"what": "Ar", "through": "the top", "clear_after_fs": 330, "kinetic_energy_far_away_eV": 1.02, "degrees_from_the_normal": 45, "turned_by_degrees": 135, "cost_of_the_rest_of_its_way_when_taken_out_eV": 0.02}, {"what": "H₂O (loose before the impact)", "through": "the top", "clear_after_fs": 354, "from_depths_Å": [-1.4, -1.1, -1.6], "kinetic_energy_far_away_eV": 0.19, "degrees_from_the_normal": 41, "cost_of_the_rest_of_its_way_when_taken_out_eV": 0.05, "kinetic_energy_of_spinning_and_vibrating_then_eV": 0.14}], "greatest_kinetic_energy_of_one_of_the_slab's_atoms_eV": {"Si": {"in_the_trajectory": 2.28, "from_a_head-on_collision_of_two_free_atoms": 24.24}, "O": {"in_the_trajectory": 8.41, "from_a_head-on_collision_of_two_free_atoms": 20.42}, "H": {"in_the_trajectory": 0.44, "from_a_head-on_collision_of_two_free_atoms": 2.4}, "F": {"in_the_trajectory": 0.17, "from_a_head-on_collision_of_two_free_atoms": 21.84}}, "where_the_energy_is_at_the_end_eV": {"the_motion_of_all_that_left": 1.74, "the_motion_of_all_that_stayed": 5.31, "potential_energy": 8.22, "taken_up_by_friction": 11.61, "lost_by_the_total's_error": -1.87}, "some_steps": {"columns": ["fs", "the projectile's depth, Å", "its kinetic energy, eV", "its nearest atom, Å", "the slab's kinetic energy, eV", "the potential energy, eV"], "rows": [[1.2, -4.97, 25.03, "H 2.97", 0.0, -0.03], [7.1, -4.32, 25.01, "H 2.43", 0.0, -0.01], [13.0, -3.67, 24.7, "H 1.96", 0.01, 0.31], [18.9, -3.03, 23.26, "H 1.76", 0.23, 1.53], [25.0, -2.4, 20.63, "H 1.78", 1.48, 2.92], [31.5, -1.79, 17.59, "H 1.88", 3.24, 4.2], [38.4, -1.25, 10.06, "O 1.71", 5.87, 9.17], [39.9, -1.16, 8.33, "O 1.72", 7.08, 9.71], [81.2, -0.4, 0.5, "H 2.30", 9.63, 15.17], [158.7, -0.62, 0.57, "H 2.66", 10.2, 12.98], [250.9, -1.77, 1.01, "H 2.83", 9.11, 9.11], [304.8, -2.63, 1.05, "H 3.48", 7.54, 8.73], [345.2, null, null, null, 7.07, 7.75], [385.7, null, null, null, 5.1, 8.46]]}}, "the_hardest_collision": {"about": "The step with the greatest force on the projectile, before anything had left. Its potential energy counts from the slab at rest and the projectile far away, and is a single point in each method on r²SCAN's structures.", "fs": 38.4, "depth_Å": -1.25, "nearest_atom": "O", "distance_Å": 1.71, "r²SCAN_force_eV_per_Å": 21.0, "the_projectile's_kinetic_energy_eV": 10.06, "potential_energy_eV": {"r²SCAN": 9.17, "r²SCAN+rVV10": 9.01, "PBEsol": 8.76, "RPBE": 9.87}, "the_methods'_spread": "1.11 eV, which is 4% of the impact's energy"}, "afterwards": {"about": "The slab was relaxed in r²SCAN to forces of 0.06 eV/Å, which can leave a few tenths of an eV of strain. The lasting energy is that of this slab, and of each atom or group that was taken out, relaxed and at rest, over the untouched slab's and the free projectile's. The other methods' are single points on r²SCAN's structures.", "lasting_energy_eV (negative is downhill)": {"r²SCAN": 1.29, "r²SCAN+rVV10": 1.46, "PBEsol": 1.54, "RPBE": 0.8}, "methods_on_its_sign": "they agree", "starting_places_with_no_like_atom_within_1_Å": "2 O and 6 H", "the_furthest_moves_of_over_1_Å": ["H from -3.49 -2.62 -0.14 to -4.04 -4.01 0.48", "H from -4.64 -4.71 0.97 to -5.54 -4.67 2.21", "H from -2.51 -0.83 0.38 to -3.29 -1.68 -0.23"]}, "starting_structure": {"about": "36 atoms at and beneath the first contact, relaxed in r²SCAN. All places are in Cartesian Å, with x and y from the aim, and z from the host's top. The line of flight crosses x = y = 0 at z = 4.34.", "cell": [[6.439, 11.153, 0.0], [-12.878, 0.0, 0.0], [0.0, 0.0, 25.8]], "r²SCAN_gap_on_these_k-points_eV": 5.76, "atoms": ["H -1.43 -0.41 2.40", "O 2.01 3.22 1.65", "H 1.79 4.20 1.64", "H -0.47 -2.61 1.60", "O -1.35 -0.95 1.59", "O 0.28 -3.22 1.43", "H 2.95 3.17 1.39", "H -0.11 -4.06 1.14", "H -0.61 -0.56 1.04", "H 1.31 2.65 0.45", "H -2.51 -0.83 0.38", "H 1.38 -2.75 0.29", "H -3.49 -2.62 -0.14", "H 3.80 -1.96 -0.19", "O 0.44 -0.15 -0.19", "O -0.72 4.55 -0.19", "O -4.36 1.48 -0.20", "H -1.68 4.36 -0.23", "H 0.51 0.85 -0.32", "O 0.81 2.36 -0.42", "O 1.95 -2.34 -0.44", "O -3.10 -0.89 -0.43", "Si -3.50 0.48 -1.18", "Si 0.21 3.67 -1.18", "Si 1.27 -1.09 -1.22", "O -2.19 1.29 -1.68", "O -1.23 -3.47 -1.68", "O 2.55 -0.31 -1.85", "O 0.28 -1.49 -2.45", "O -0.66 3.25 -2.48", "Si -0.81 -2.56 -2.96", "Si -1.73 2.16 -2.97", "Si 2.91 0.68 -3.07", "O -2.14 -1.86 -3.56", "O 1.58 1.37 -3.66", "O -1.03 1.24 -4.11"]}, "notes_on_the_results": {"doubts": ["The total energy rose by up to 1.88 eV (8% of the impact's energy).", "The run reached its limit of steps at 387 fs, while an atom was still fast or loose or might rebound, so more might yet have happened."]}, "run_times": ["r²SCAN relaxation in VASP (155 atoms): 2,740 s on 32 vCPUs (Intel Xeon).", "single points of a free atom or molecule in VASP, in several spin states (r²SCAN), 3 runs (1 to 3 atoms): 32 to 101 s each on 16 vCPUs (AMD EPYC, Intel Xeon).", "a leg of a r²SCAN trajectory in VASP, 4 runs (156 atoms): 641 to 7,314 s each on 32 vCPUs (AMD EPYC, Intel Xeon).", "single points in VASP (r²SCAN, r²SCAN+rVV10, PBEsol, RPBE), 3 runs (149 to 156 atoms): 307 to 528 s each on 32 vCPUs (AMD EPYC, Intel Xeon).", "single points of a free atom or molecule in VASP, in several spin states (r²SCAN, r²SCAN+rVV10, PBEsol, RPBE), 3 runs (1 to 3 atoms): 54 to 101 s each on 16 vCPUs (AMD EPYC, Intel Xeon).", "r²SCAN relaxation in VASP, after an impact (149 atoms): 3,211 s on 32 vCPUs (AMD EPYC).", "r²SCAN relaxation in VASP, after an impact, 2 runs (3 atoms): 73 to 76 s each on 4 vCPUs (Intel Xeon).", "r²SCAN single point in VASP, with Bader's charges by critic2 (155 atoms): 202 s on 32 vCPUs (Intel Xeon)."]}